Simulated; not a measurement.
{"series": "Selective deposition: Zr(NMe₂)₄ [tetrakis(dimethylamido)zirconium] on a layer of AcOH [acetic acid] on each surface", "what_changes": "the surface", "about": "These values are gathered from the members' own records, and the series may have further members that aren't given here. A pair of members is compared in the methods that have both. The methods disagree on it if two put it in opposite orders, each by more than any stated margin, and it's otherwise too close to tell if one is within that margin. Signs are counted likewise. A percentage is null where the mean size is within the margin. Agreement between methods doesn't show that they're right.", "quantities": [{"quantity": "the whole precursor's adsorption energy on the full layer, in eV", "methods_and_checks": ["Plane-wave PAW DFT on slabs in the DFT code. Learned potentials proposed the structures, r²SCAN+rVV10 converged them, and any other method is a single point on those. Energies have no zero-point terms. Each member has the fastest of its searched reactions, by transition-state theory at 250 °C and 10 Pa, so the sort can change along the series. A product can fall back until its by-product leaves, or until a further step uses it up, which is assumed to take a second. An H atom that splits off an arriving molecule on a metal is assumed not to return. The layer is one packing in a small periodic cell, on an ideal slab, and a missing molecule repeats in every cell. A real layer has a range of gaps, and boundaries and dirt, and can spread aside to make room. A co-reactant can also change it, as by hydrolysing a silane's remaining ligands. So these numbers don't say whether a real film grows. No barrier in a layer has been checked against a measurement. Forty cases on layers were searched again, from another seed and with twice the effort. In r²SCAN+rVV10, 76 bound states moved by 0.06 eV on average (5% of the binding), and three were lower by 0.2 to 0.9 eV. 126 reactions' tops moved by 0.15 eV (13% of their mean distance from the gas's level): 12 were lower by 0.2 to 1.3 eV, and 14 higher by 0.2 to 1.0. So the fastest rate at 250 °C moved over a hundredfold on 17 of 75 faces. Both searches share their potentials and their rules for sites, and can miss the same path. These are calculated steps on ideal slabs, and no forecast of whether or where a film grows, even where the methods agree. A rule that we built on such steps called 22 of 50 published cases of selective deposition rightly (44%), where always saying “no selectivity” gets 25."], "members": [{"member": "amorphous SiO₂ with 4.1 OH per nm²", "r²SCAN+rVV10": -1.09, "rev-vdW-DF2": -0.87, "optB88-vdW": -1.29, "HSE06-D3(BJ)": -1.0, "ωB97M-V": -1.18}, {"member": "bare Cu(111)", "r²SCAN+rVV10": -0.59, "rev-vdW-DF2": -0.48, "optB88-vdW": -0.78}, {"member": "bare TiN(100)", "r²SCAN+rVV10": -0.55, "rev-vdW-DF2": -0.32, "optB88-vdW": -0.68}, {"member": "bare W(110)", "r²SCAN+rVV10": -0.61, "rev-vdW-DF2": -0.51, "optB88-vdW": -0.78}, {"member": "hydroxylated monoclinic ZrO₂(-111), with 4.5 bridging OH per nm²", "r²SCAN+rVV10": -1.02, "rev-vdW-DF2": -0.81, "optB88-vdW": -1.19, "HSE06-D3(BJ)": -1.07, "ωB97M-V": -1.14}], "agreement": {"margin": 0.1, "all methods": {"on_each_member's_sign": {"agree": 5, "disagree": 0}, "on_each_pair's_order": {"agree": 6, "disagree": 0, "too_close_to_tell": 4}}, "rev-vdW-DF2 against r²SCAN+rVV10": {"on_each_member's_sign": {"agree": 5, "disagree": 0}, "on_each_pair's_order": {"agree": 6, "disagree": 0, "too_close_to_tell": 4}, "mean_difference": 0.174, "mean_absolute_difference_as_percent_of_the_mean_size": 22.5, "mean_absolute_difference_in_changes_between_members_as_percent_of_their_mean_size": 24.5}, "optB88-vdW against r²SCAN+rVV10": {"on_each_member's_sign": {"agree": 5, "disagree": 0}, "on_each_pair's_order": {"agree": 6, "disagree": 0, "too_close_to_tell": 4}, "mean_difference": -0.172, "mean_absolute_difference_as_percent_of_the_mean_size": 22.3, "mean_absolute_difference_in_changes_between_members_as_percent_of_their_mean_size": 10.6}, "HSE06-D3(BJ) against r²SCAN+rVV10": {"on_each_member's_sign": {"agree": 2, "disagree": 0}, "on_each_pair's_order": {"agree": 0, "disagree": 0, "too_close_to_tell": 1}, "mean_difference": 0.02, "mean_absolute_difference_as_percent_of_the_mean_size": 6.6, "mean_absolute_difference_in_changes_between_members_as_percent_of_their_mean_size": null}, "ωB97M-V against r²SCAN+rVV10": {"on_each_member's_sign": {"agree": 2, "disagree": 0}, "on_each_pair's_order": {"agree": 0, "disagree": 0, "too_close_to_tell": 1}, "mean_difference": -0.105, "mean_absolute_difference_as_percent_of_the_mean_size": 10.0, "mean_absolute_difference_in_changes_between_members_as_percent_of_their_mean_size": null}}}, {"quantity": "the energy of the fastest reaction's top on the full layer, from the reactants, in eV", "methods_and_checks": ["Plane-wave PAW DFT on slabs in the DFT code. Learned potentials proposed the structures, r²SCAN+rVV10 converged them, and any other method is a single point on those. Energies have no zero-point terms. Each member has the fastest of its searched reactions, by transition-state theory at 250 °C and 10 Pa, so the sort can change along the series. A product can fall back until its by-product leaves, or until a further step uses it up, which is assumed to take a second. An H atom that splits off an arriving molecule on a metal is assumed not to return. The layer is one packing in a small periodic cell, on an ideal slab, and a missing molecule repeats in every cell. A real layer has a range of gaps, and boundaries and dirt, and can spread aside to make room. A co-reactant can also change it, as by hydrolysing a silane's remaining ligands. So these numbers don't say whether a real film grows. No barrier in a layer has been checked against a measurement. Forty cases on layers were searched again, from another seed and with twice the effort. In r²SCAN+rVV10, 76 bound states moved by 0.06 eV on average (5% of the binding), and three were lower by 0.2 to 0.9 eV. 126 reactions' tops moved by 0.15 eV (13% of their mean distance from the gas's level): 12 were lower by 0.2 to 1.3 eV, and 14 higher by 0.2 to 1.0. So the fastest rate at 250 °C moved over a hundredfold on 17 of 75 faces. Both searches share their potentials and their rules for sites, and can miss the same path. These are calculated steps on ideal slabs, and no forecast of whether or where a film grows, even where the methods agree. A rule that we built on such steps called 22 of 50 published cases of selective deposition rightly (44%), where always saying “no selectivity” gets 25."], "members": [{"member": "amorphous SiO₂ with 4.1 OH per nm²", "note": "[C₂H₃O₂]* + Zr(NMe₂)₄ → NMe₂* + [C₂H₃O₂]Zr(NMe₂)₃, where the inhibitor's group is in square brackets. Its top is a constrained structure, and no saddle.", "r²SCAN+rVV10": -0.82, "rev-vdW-DF2": -0.54, "optB88-vdW": -1.03, "HSE06-D3(BJ)": -0.6, "ωB97M-V": -1.05}, {"member": "bare Cu(111)", "note": "Zr(NMe₂)₄ → C₈H₂₃N₄Zr* + H*, by C–H scission. Somewhere on its path inhibitors have moved across the face, with no barrier calculated for that.", "r²SCAN+rVV10": 0.44, "rev-vdW-DF2": 0.87, "optB88-vdW": 0.49}, {"member": "bare TiN(100)", "note": "[C₂H₃O₂]* + Zr(NMe₂)₄ → NMe₂* + [C₂H₃O₂]Zr(NMe₂)₃*, where the inhibitor's group is in square brackets.", "r²SCAN+rVV10": 1.41, "rev-vdW-DF2": 1.95, "optB88-vdW": 1.48}, {"member": "bare W(110)", "note": "Zr(NMe₂)₄ → C₈H₂₃N₄Zr* + H*, by C–H scission. Somewhere on its path inhibitors have moved across the face, with no barrier calculated for that.", "r²SCAN+rVV10": 1.99, "rev-vdW-DF2": 2.39, "optB88-vdW": 2.03}], "agreement": {"margin": 0.1, "all methods": {"on_each_member's_sign": {"agree": 4, "disagree": 0}, "on_each_pair's_order": {"agree": 6, "disagree": 0}}, "rev-vdW-DF2 against r²SCAN+rVV10": {"on_each_member's_sign": {"agree": 4, "disagree": 0}, "on_each_pair's_order": {"agree": 6, "disagree": 0}, "mean_difference": 0.413, "mean_absolute_difference_as_percent_of_the_mean_size": 35.4, "mean_absolute_difference_in_changes_between_members_as_percent_of_their_mean_size": 8.6}, "optB88-vdW against r²SCAN+rVV10": {"on_each_member's_sign": {"agree": 4, "disagree": 0}, "on_each_pair's_order": {"agree": 6, "disagree": 0}, "mean_difference": -0.0125, "mean_absolute_difference_as_percent_of_the_mean_size": 7.9, "mean_absolute_difference_in_changes_between_members_as_percent_of_their_mean_size": 9.0}}}, {"quantity": "the whole precursor's adsorption energy on the layer with one molecule missing, in eV", "methods_and_checks": ["Plane-wave PAW DFT on slabs in the DFT code. Learned potentials proposed the structures, r²SCAN+rVV10 converged them, and any other method is a single point on those. Energies have no zero-point terms. Each member has the fastest of its searched reactions, by transition-state theory at 250 °C and 10 Pa, so the sort can change along the series. A product can fall back until its by-product leaves, or until a further step uses it up, which is assumed to take a second. An H atom that splits off an arriving molecule on a metal is assumed not to return. The layer is one packing in a small periodic cell, on an ideal slab, and a missing molecule repeats in every cell. A real layer has a range of gaps, and boundaries and dirt, and can spread aside to make room. A co-reactant can also change it, as by hydrolysing a silane's remaining ligands. So these numbers don't say whether a real film grows. No barrier in a layer has been checked against a measurement. Forty cases on layers were searched again, from another seed and with twice the effort. In r²SCAN+rVV10, 76 bound states moved by 0.06 eV on average (5% of the binding), and three were lower by 0.2 to 0.9 eV. 126 reactions' tops moved by 0.15 eV (13% of their mean distance from the gas's level): 12 were lower by 0.2 to 1.3 eV, and 14 higher by 0.2 to 1.0. So the fastest rate at 250 °C moved over a hundredfold on 17 of 75 faces. Both searches share their potentials and their rules for sites, and can miss the same path. These are calculated steps on ideal slabs, and no forecast of whether or where a film grows, even where the methods agree. A rule that we built on such steps called 22 of 50 published cases of selective deposition rightly (44%), where always saying “no selectivity” gets 25."], "members": [{"member": "amorphous SiO₂ with 4.1 OH per nm²", "r²SCAN+rVV10": -1.01, "rev-vdW-DF2": -0.8, "optB88-vdW": -1.2, "HSE06-D3(BJ)": -0.91, "ωB97M-V": -1.08}, {"member": "bare Cu(111)", "r²SCAN+rVV10": -0.91, "rev-vdW-DF2": -0.61, "optB88-vdW": -0.99}, {"member": "bare TiN(100)", "r²SCAN+rVV10": -1.23, "rev-vdW-DF2": -0.98, "optB88-vdW": -1.42}, {"member": "bare W(110)", "r²SCAN+rVV10": -0.56, "rev-vdW-DF2": -0.46, "optB88-vdW": -0.73}, {"member": "hydroxylated monoclinic ZrO₂(-111), with 4.5 bridging OH per nm²", "r²SCAN+rVV10": -1.13, "rev-vdW-DF2": -0.83, "optB88-vdW": -1.29, "HSE06-D3(BJ)": -1.13, "ωB97M-V": -1.22}], "agreement": {"margin": 0.1, "all methods": {"on_each_member's_sign": {"agree": 5, "disagree": 0}, "on_each_pair's_order": {"agree": 7, "disagree": 0, "too_close_to_tell": 3}}, "rev-vdW-DF2 against r²SCAN+rVV10": {"on_each_member's_sign": {"agree": 5, "disagree": 0}, "on_each_pair's_order": {"agree": 7, "disagree": 0, "too_close_to_tell": 3}, "mean_difference": 0.232, "mean_absolute_difference_as_percent_of_the_mean_size": 24.0, "mean_absolute_difference_in_changes_between_members_as_percent_of_their_mean_size": 31.4}, "optB88-vdW against r²SCAN+rVV10": {"on_each_member's_sign": {"agree": 5, "disagree": 0}, "on_each_pair's_order": {"agree": 7, "disagree": 0, "too_close_to_tell": 3}, "mean_difference": -0.158, "mean_absolute_difference_as_percent_of_the_mean_size": 16.3, "mean_absolute_difference_in_changes_between_members_as_percent_of_their_mean_size": 16.0}, "HSE06-D3(BJ) against r²SCAN+rVV10": {"on_each_member's_sign": {"agree": 2, "disagree": 0}, "on_each_pair's_order": {"agree": 1, "disagree": 0}, "mean_difference": 0.05, "mean_absolute_difference_as_percent_of_the_mean_size": 4.7, "mean_absolute_difference_in_changes_between_members_as_percent_of_their_mean_size": 83.3}, "ωB97M-V against r²SCAN+rVV10": {"on_each_member's_sign": {"agree": 2, "disagree": 0}, "on_each_pair's_order": {"agree": 1, "disagree": 0}, "mean_difference": -0.08, "mean_absolute_difference_as_percent_of_the_mean_size": 7.5, "mean_absolute_difference_in_changes_between_members_as_percent_of_their_mean_size": 16.7}}}, {"quantity": "the energy of the fastest reaction's top on the layer with one molecule missing, from the reactants, in eV", "methods_and_checks": ["Plane-wave PAW DFT on slabs in the DFT code. Learned potentials proposed the structures, r²SCAN+rVV10 converged them, and any other method is a single point on those. Energies have no zero-point terms. Each member has the fastest of its searched reactions, by transition-state theory at 250 °C and 10 Pa, so the sort can change along the series. A product can fall back until its by-product leaves, or until a further step uses it up, which is assumed to take a second. An H atom that splits off an arriving molecule on a metal is assumed not to return. The layer is one packing in a small periodic cell, on an ideal slab, and a missing molecule repeats in every cell. A real layer has a range of gaps, and boundaries and dirt, and can spread aside to make room. A co-reactant can also change it, as by hydrolysing a silane's remaining ligands. So these numbers don't say whether a real film grows. No barrier in a layer has been checked against a measurement. Forty cases on layers were searched again, from another seed and with twice the effort. In r²SCAN+rVV10, 76 bound states moved by 0.06 eV on average (5% of the binding), and three were lower by 0.2 to 0.9 eV. 126 reactions' tops moved by 0.15 eV (13% of their mean distance from the gas's level): 12 were lower by 0.2 to 1.3 eV, and 14 higher by 0.2 to 1.0. So the fastest rate at 250 °C moved over a hundredfold on 17 of 75 faces. Both searches share their potentials and their rules for sites, and can miss the same path. These are calculated steps on ideal slabs, and no forecast of whether or where a film grows, even where the methods agree. A rule that we built on such steps called 22 of 50 published cases of selective deposition rightly (44%), where always saying “no selectivity” gets 25."], "members": [{"member": "amorphous SiO₂ with 4.1 OH per nm²", "note": "O–H* + Zr(NMe₂)₄ → O–Zr(NMe₂)₃* + HNMe₂. Its top is a constrained structure, and no saddle.", "r²SCAN+rVV10": -0.94, "rev-vdW-DF2": -0.79, "optB88-vdW": -1.23, "HSE06-D3(BJ)": -0.86, "ωB97M-V": -0.91}, {"member": "bare Cu(111)", "note": "Zr(NMe₂)₄ → C₈H₂₃N₄Zr* + H*, by C–H scission. Somewhere on its path inhibitors have moved across the face, with no barrier calculated for that.", "r²SCAN+rVV10": -0.36, "rev-vdW-DF2": -0.11, "optB88-vdW": -0.51}, {"member": "bare TiN(100)", "note": "[C₂H₃O₂]* + Zr(NMe₂)₄ → NMe₂* + [C₂H₃O₂]Zr(NMe₂)₃*, where the inhibitor's group is in square brackets. Its top is a constrained structure, and no saddle.", "r²SCAN+rVV10": -0.61, "rev-vdW-DF2": -0.2, "optB88-vdW": -0.68}, {"member": "bare W(110)", "note": "Zr(NMe₂)₄ → C₈H₂₃N₄Zr* + H*, by C–H scission. Its product has a ZrC₈H₂₃N₄ with no bond to the face or the layer. Whether that would stay wasn't calculated.", "r²SCAN+rVV10": 1.44, "rev-vdW-DF2": 1.7, "optB88-vdW": 1.36}, {"member": "hydroxylated monoclinic ZrO₂(-111), with 4.5 bridging OH per nm²", "note": "O–H* + Zr(NMe₂)₄ → O–Zr(NMe₂)₃* + HNMe₂.", "r²SCAN+rVV10": -1.1, "rev-vdW-DF2": -0.81, "optB88-vdW": -1.25, "HSE06-D3(BJ)": -1.1, "ωB97M-V": -1.15}], "agreement": {"margin": 0.1, "all methods": {"on_each_member's_sign": {"agree": 5, "disagree": 0}, "on_each_pair's_order": {"agree": 8, "disagree": 0, "too_close_to_tell": 2}}, "rev-vdW-DF2 against r²SCAN+rVV10": {"on_each_member's_sign": {"agree": 5, "disagree": 0}, "on_each_pair's_order": {"agree": 8, "disagree": 0, "too_close_to_tell": 2}, "mean_difference": 0.272, "mean_absolute_difference_as_percent_of_the_mean_size": 30.6, "mean_absolute_difference_in_changes_between_members_as_percent_of_their_mean_size": 9.9}, "optB88-vdW against r²SCAN+rVV10": {"on_each_member's_sign": {"agree": 5, "disagree": 0}, "on_each_pair's_order": {"agree": 9, "disagree": 0, "too_close_to_tell": 1}, "mean_difference": -0.148, "mean_absolute_difference_as_percent_of_the_mean_size": 16.6, "mean_absolute_difference_in_changes_between_members_as_percent_of_their_mean_size": 9.0}, "HSE06-D3(BJ) against r²SCAN+rVV10": {"on_each_member's_sign": {"agree": 2, "disagree": 0}, "on_each_pair's_order": {"agree": 1, "disagree": 0}, "mean_difference": 0.04, "mean_absolute_difference_as_percent_of_the_mean_size": 3.9, "mean_absolute_difference_in_changes_between_members_as_percent_of_their_mean_size": 50.0}, "ωB97M-V against r²SCAN+rVV10": {"on_each_member's_sign": {"agree": 2, "disagree": 0}, "on_each_pair's_order": {"agree": 1, "disagree": 0}, "mean_difference": -0.01, "mean_absolute_difference_as_percent_of_the_mean_size": 3.9, "mean_absolute_difference_in_changes_between_members_as_percent_of_their_mean_size": 50.0}}}]}